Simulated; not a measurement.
{"material": "amorphous Al₅₇Si₃₄Sc₉ oxide", "family": "silicate, aluminate and oxynitride glasses", "design": {"Al": 57, "Mg": 0, "Sr": 0, "La": 0, "Y": 0, "Sc": 9, "Ta": 0, "Ti": 0, "nitrogen": 0}, "nominal_atomic_percent": {"Al": 21.35, "Si": 12.73, "Sc": 3.37, "O": 62.55}, "method": "One small cell of this glass, which a learned potential quenched from the melt. r²SCAN in the DFT code relaxed the atoms without spin, in a cell whose volume the potential had set, and HSE06 was run on the result. A gap lies between a cell's highest filled and lowest empty levels at Γ, so tail and defect states count. The formation energy is from the elements' crystals and O₂ and N₂ molecules, with no correction. The quench is many orders of magnitude faster than any real melt's, and the glass has no hydrogen or pores, so a deposited film may be denser or lighter. This composition may crystallise or unmix when it is really melted.", "check_against_measurements": "None of these values has been checked against measurements.", "atoms_in_the_cell": {"Al": 17, "O": 50, "Sc": 3, "Si": 10}, "shows_crystalline_order": false, "formation_energy_ev_per_atom": -3.096, "r2scan_gap_ev": 4.8, "hse06_gap_ev": 6.004, "relaxation": {"converged": true, "steps": 6, "energy_change_ev": -0.079, "largest_force_left_ev_per_angstrom": 0.041}, "structure_from_the_learned_potential": {"cubic_cell_side_angstrom": 10.056, "positions_angstrom": {"Al": [[2.523, 1.222, 8.632], [1.844, 1.571, 1.987], [2.389, 9.656, 3.767], [5.019, 9.683, 5.749], [7.342, 2.015, 1.142], [8.585, 4.448, 0.41], [2.217, 7.051, 0.575], [5.279, 7.16, 1.3], [7.696, 3.62, 8.092], [9.136, 7.524, 0.982], [5.462, 1.567, 9.065], [0.937, 8.759, 8.779], [8.188, 5.038, 2.972], [3.599, 5.131, 5.497], [1.728, 4.413, 0.904], [4.877, 1.503, 2.92], [2.78, 6.561, 3.242]], "O": [[5.403, 5.376, 1.178], [3.244, 9.847, 5.284], [6.318, 0.828, 2.068], [0.626, 7.812, 0.201], [6.964, 0.589, 9.372], [3.296, 3.685, 0.759], [1.725, 1.258, 0.255], [6.076, 8.377, 4.851], [3.583, 7.411, 1.801], [2.815, 8.16, 9.353], [2.122, 7.944, 4.155], [7.39, 8.703, 7.553], [0.763, 4.764, 7.22], [4.841, 3.217, 2.799], [2.049, 5.645, 9.404], [3.811, 2.352, 8.202], [9.515, 9.9, 8.845], [4.268, 3.597, 5.843], [1.733, 5.882, 1.894], [5.474, 0.434, 4.179], [7.87, 5.194, 8.893], [0.935, 7.387, 7.573], [7.063, 5.959, 3.912], [4.429, 8.583, 7.216], [1.09, 2.244, 7.948], [9.403, 8.511, 2.331], [7.951, 8.079, 9.872], [1.949, 9.821, 7.759], [5.314, 7.68, 9.577], [0.849, 0.42, 3.103], [8.987, 1.086, 1.462], [1.446, 3.177, 2.616], [9.654, 4.694, 3.842], [4.255, 0.228, 9.31], [8.871, 3.067, 6.96], [0.991, 2.99, 5.308], [6.085, 3.075, 7.85], [4.441, 6.292, 4.428], [2.258, 5.064, 4.302], [5.332, 1.092, 6.653], [0.211, 3.813, 0.282], [5.67, 2.677, 0.431], [6.189, 6.227, 6.441], [8.675, 5.914, 1.449], [6.212, 8.289, 2.287], [3.264, 0.768, 2.668], [7.787, 3.632, 1.91], [2.966, 6.118, 6.837], [8.121, 2.795, 9.631], [8.069, 10.037, 3.735]], "Sc": [[2.499, 8.311, 6.36], [6.85, 6.905, 8.212], [9.929, 1.837, 9.627]], "Si": [[4.812, 3.855, 1.289], [7.923, 9.412, 8.889], [1.666, 5.921, 7.841], [1.013, 3.989, 3.996], [4.82, 2.582, 6.919], [9.317, 10.051, 2.674], [0.413, 3.22, 6.825], [4.253, 8.72, 8.854], [6.041, 6.704, 4.892], [6.543, 9.54, 3.283]]}}, "structure_relaxed_by_dft": {"cubic_cell_side_angstrom": 10.056, "positions_angstrom": {"Al": [[2.535, 1.21, 8.646], [1.821, 1.573, 1.995], [2.393, 9.648, 3.765], [5.026, 9.684, 5.743], [7.359, 2.05, 1.182], [8.586, 4.45, 0.427], [2.227, 7.056, 0.555], [5.269, 7.178, 1.309], [7.705, 3.616, 8.116], [9.147, 7.53, 0.978], [5.463, 1.554, 9.091], [0.918, 8.755, 8.758], [8.209, 5.067, 2.991], [3.609, 5.137, 5.494], [1.725, 4.43, 0.851], [4.879, 1.504, 2.897], [2.749, 6.56, 3.231]], "O": [[5.358, 5.388, 1.201], [3.247, 9.827, 5.285], [6.329, 0.844, 2.06], [0.64, 7.818, 0.191], [6.951, 0.56, 9.328], [3.283, 3.677, 0.758], [1.69, 1.246, 0.258], [6.078, 8.376, 4.856], [3.567, 7.429, 1.793], [2.832, 8.129, 9.308], [2.095, 7.946, 4.133], [7.394, 8.666, 7.531], [0.783, 4.752, 7.218], [4.839, 3.221, 2.798], [2.044, 5.644, 9.393], [3.837, 2.352, 8.236], [9.499, 9.895, 8.828], [4.256, 3.59, 5.854], [1.729, 5.882, 1.864], [5.467, 0.441, 4.167], [7.874, 5.194, 8.905], [0.935, 7.386, 7.565], [7.059, 5.973, 3.916], [4.438, 8.601, 7.22], [1.135, 2.244, 7.962], [9.413, 8.522, 2.319], [7.964, 8.067, 9.861], [1.934, 9.826, 7.752], [5.337, 7.685, 9.576], [0.839, 0.421, 3.112], [8.992, 1.1, 1.46], [1.433, 3.163, 2.637], [9.66, 4.692, 3.875], [4.24, 0.218, 9.327], [8.913, 3.032, 7.034], [0.998, 2.973, 5.324], [6.098, 3.077, 7.841], [4.437, 6.3, 4.424], [2.26, 5.057, 4.301], [5.32, 1.089, 6.662], [0.209, 3.801, 0.263], [5.663, 2.688, 0.435], [6.161, 6.213, 6.44], [8.707, 5.918, 1.458], [6.206, 8.314, 2.279], [3.256, 0.768, 2.662], [7.793, 3.661, 1.935], [2.962, 6.131, 6.825], [8.108, 2.797, 9.668], [8.072, 10.045, 3.725]], "Sc": [[2.521, 8.312, 6.383], [6.841, 6.889, 8.192], [9.901, 1.834, 9.583]], "Si": [[4.796, 3.859, 1.295], [7.916, 9.387, 8.871], [1.667, 5.928, 7.829], [1.01, 3.974, 4.01], [4.822, 2.59, 6.935], [9.312, 10.055, 2.66], [0.442, 3.21, 6.844], [4.269, 8.71, 8.858], [6.032, 6.712, 4.896], [6.548, 9.564, 3.269]]}}, "run_times": ["a learned potential's quench at 7 K/ps in LAMMPS, 4 melts to a run, 4 runs (398 to 403 atoms): 3,480 to 5,229 s each on 4 vCPUs (AMD EPYC, Intel Xeon).", "a learned potential's quench of 6 small cells in LAMMPS (80 atoms): 255 s on 4 vCPUs (AMD EPYC).", "r²SCAN relaxation, 6 runs (80 to 83 atoms): 16 to 35 s each on 16 vCPUs (AMD EPYC).", "r²SCAN single point, 6 runs (80 to 83 atoms): 5 to 15 s each on 16 vCPUs (AMD EPYC, Intel Xeon).", "HSE06 single point, 6 runs (80 to 83 atoms): 10 to 22 s each on 16 vCPUs (AMD EPYC, Intel Xeon)."]}